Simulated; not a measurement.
{"formula": "Li2RaP2", "space_group": "I4/mmm", "property": "effective masses", "method": {"name": "r²SCAN without spin–orbit coupling or phonons, as the bare bands' conductivity masses, averaged over each edge's carriers at 300 K", "program": "The DFT code and BoltzTraP2 26.3.1", "known_error": "In our tests against HSE06 with spin–orbit coupling, r²SCAN's mean masses were 8% off for the electrons of 12 semiconductors and 13% off for the holes of nine, which were mostly too light."}, "notes": ["A carrier's mass is the harmonic mean over directions.", "The distance to the next band is the least at one k-point, among the states within 0.1 eV of the edge.", "Spin–orbit coupling on its heavy atoms can change the masses markedly.", "Spin–orbit coupling splits a degenerate valence top, and can make the holes' density-of-states mass lighter.", "Coordinates of k are in the reciprocal axes of the conventional cell.", "The remaining notes are on the crystal's structure and ground state.", "Nearly all the compounds of Ra from which the hull is built are copies of like elements' compounds, so a missing competing phase is likelier than usual."], "structure": {"cell": {"a": 4.564, "c": 10.05}, "sites": [["Li", "4d", 0, 0.5, 0.25], ["Ra", "2a", 0, 0, 0], ["P", "4e", 0, 0, 0.3853]], "relaxed_in": "r²SCAN", "starting_structure": "a guess, made by putting other elements into another crystal's structure, with its cell estimated from like compounds, by learned potentials and a fit to DFT's volumes"}, "values": {"electron_mass_mₑ": 0.46, "electron_masses_by_direction_mₑ": {"in the ab plane": 0.32, "along c": 2.9}, "electron_density_of_states_mass_mₑ": 1.4, "effective_density_of_conduction_states_at_300_K_per_cm3": 4e+19, "conduction_bottom_at": "Γ", "distance_to_the_next_conduction_band_eV": 0.24, "hole_mass_mₑ": 0.65, "hole_masses_by_direction_mₑ": {"in the ab plane": 1.2, "along c": 0.34}, "hole_density_of_states_mass_mₑ": 2.1, "effective_density_of_valence_states_at_300_K_per_cm3": 7.6e+19, "valence_top_at": "zone-boundary point k = (0, 0, 1)", "distance_to_the_next_valence_band_eV": 0.0}, "ground_state": {"method": "r²SCAN", "program": "dft", "energy_above_hull_meV_per_atom": 0, "magnetic_order": "none"}, "notes_on_the_results": {"notes": ["Two bands meet at the valence top, to within 5 meV.", "The remaining notes are on the crystal's structure and ground state.", "At its size, the gap in r²SCAN is typically 20 to 40% too narrow, by our tests, and can be under half the real one."]}, "run_times": {"this_property": ["r²SCAN single point with band energies, 7 runs (5 atoms, 200 k-points): from 5 s (bands at 1 k-point) to 29 s (bands at 320 k-points) on 4 vCPUs (Intel Xeon), summing to 2.1 min.", "BoltzTraP2, band interpolation and Boltzmann transport (5 atoms, 4 bands, 749 irreducible k-points): 35 s on 4 vCPUs (AMD EPYC).", "Together these used 11 vCPU-minutes."]}}